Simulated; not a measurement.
{"formula": "VMnGe", "space_group": "Pnma", "property": "magnetic ground state among collinear orders", "method": {"name": "r²SCAN", "program": "dft", "known_error": "On metals of V to Ni other than oxides and halides in our tests, it told rightly whether a magnet has a net moment or is an antiferromagnet in 82 of 96, made strong magnets' net moments 14% too large on average, and gave moments to 13 of 22 that have no magnetic order. Its competing phases and elements may have used any of our builds. Put on one zero, their energies agreed within 0.13 meV per atom in nine of ten, but about one magnetic run in fifty ended in another state."}, "notes": ["The moments are spins alone, and a site's is that within a sphere whose radius is about 0.4 of its atom's shortest bond.", "Moments that are too large can reverse the polarisation's sign, as they do in iron.", "In our tests r²SCAN made most magnetic metals' net moments too large, a few by over half. A weak moment can be several times too large, and even a large one may not be real.", "r²SCAN's large moments on Mn made several metals' volumes over 5% too large in our tests."], "caution": "Some of these results are doubtful; see the notes after them.", "values": {"magnetic_order": "ferrimagnetic", "kind_of_order_is_decided_in_this_method": true, "net_moment_μB_per_formula_unit": 2.01, "magnetisation_T": 0.55, "site_moments_μB": {"V": -1.2, "Mn": 3.23}, "spin_polarisation_at_fermi_level_percent": -67, "list_of_orders": [{"order": "the ground state's order (spins opposed in none of the Mn–Mn pairs at 2.69 Å, all of the Mn–V pairs at 2.80 Å and none of the V–V pairs at 3.19 Å)", "energy_meV_per_magnetic_atom": 0}, {"order": "spins opposed in all of the Mn–Mn pairs at 2.69 Å, all of the Mn–V pairs at 2.80 Å and none of the V–V pairs at 3.19 Å (1.5 μB on V)", "energy_meV_per_magnetic_atom": 35}, {"order": "spins opposed in half of the Mn–Mn pairs at 2.69 Å, 3/4 of the Mn–V pairs at 2.80 Å and half of the V–V pairs at 3.19 Å", "energy_meV_per_magnetic_atom": 59}]}, "structure": {"cell": {"a": 6.187, "b": 3.597, "c": 7.684}, "sites": [["V", "4c", 0.054, 0.25, 0.1981], ["Mn", "4c", 0.1374, 0.25, 0.5689], ["Ge", "4c", 0.2291, 0.25, 0.8793]], "relaxed_in": "r²SCAN", "starting_structure": "a guess, made by putting other elements into another crystal's structure, and relaxing or resizing it with learned potentials"}, "ground_state": {"method": "r²SCAN", "program": "dft", "energy_above_hull_meV_per_atom": 30}, "notes_on_the_results": {"notes": ["By their coarse meshes of k-points, the list's energies can be several meV off.", "The polarisation is averaged over about 0.1 eV, and is negative since it favours the minority spin.", "Spins are parallel out to 2.69 Å, and opposed in all of the Mn–V pairs at 2.80 Å and in all at 2.90 Å.", "This is the lowest state found from 52 collinear starts. The list's distances and energies, per V or Mn atom, are from rougher runs with fewer k-points, on the structure relaxed from parallel spins. Some spins of a parallel start turned over by themselves, so there is no relaxed parallel state to compare with. The list leaves out further states, from +92 up."]}}